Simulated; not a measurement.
{"title": "Ordered monolayers of R–SO₃H (R = octadecyl) on bare monoclinic HfO₂(001)", "method": "Plane-wave PAW DFT in VASP 6.6.1, at 0 K with no vibrations. rev-vdW-DF2 relaxed the structures, and r²SCAN+rVV10, optB88-vdW and BEEF-vdW are single points on those. The three vdW-DFs use VASP's recommended PAW datasets at 500 eV, and r²SCAN+rVV10 harder ones at 600 eV. The single points have real-space projectors, a dipole correction and on a metal a finer mesh of k-points than the relaxations. Smearing is Gaussian, of 0.15 eV on a metal and otherwise 0.03, and energies are extrapolated to none. At each density, rigid molecules with extended chains were packed from random starts, the learned potential PET-MAD-S with D3 relaxed and varied the best of those, and DFT relaxed the lowest few. The free molecule is the lowest of up to four conformers, with its chain extended. A second search on the potential began from the lowest arrangements of the heads and their protons that it had found with ethyl tails.", "known_errors": "This kind of calculation missed our marks against measured monolayers, each of which was compared at its measured density, or else at the one with the lowest energy per molecule. For 33 layers the change of work function was off by 0.5 to 0.6 eV (69 to 87%, by the functional), mostly too negative, which is about as poor as guessing one value. Only 8 of those were measured from a clean face, and there rev-vdW-DF2 was off by 0.4 eV (56%). The tilts of 22 were off by 23° (109%), mostly too large. The thicknesses of 13 were off by 18%, and the densities of 18 by 19%, both mostly too small. The energies are unchecked. A second, harder search of 55 random layers found a packing over 0.1 eV lower for 3 of them, by up to 0.3 eV (16%). It moved their changes of work function, which depend strongly on the packing, by about 0.14 eV (12%) on average, and by up to 1.6 eV. Finer k-points moved 16 layers' energies by at most 0.02 eV (0.3% on average). The layer is a perfect crystal with at most three molecules in its cell, on a flat face. So small a cell can space the heads unevenly, which overstates a layer's crowding. A real layer has disordered chains, domains and pinholes, and may rebuild the face, as thiolates do on Cu, Ag and Au by binding adatoms. The search started from the stated form of the head, with acidic protons free to move, so another form may be lower. No barrier to forming the layer, or to its falling apart, was calculated. The energies leave out the entropy that a gas loses on binding, and any solvent, so they don't by themselves say which density forms. ", "face": {"name": "bare monoclinic HfO₂(001)", "made": "The slab was cut from the bulk crystal, with 4 trilayers, of which the lowest is held. Its back is bare and relaxed. It keeps the lattice constants of r²SCAN+rVV10, and was relaxed again in each layer's own cell.", "reference": "In some cells the clean face takes another form, which in rev-vdW-DF2 lowers its energy by 0.26 eV per nm², and changes its work function by +0.32 eV. The energies and changes of work function all count from that form, whose gain per area and vacuum level are from runs in one such cell."}, "molecule": {"formula": "C₁₈H₃₈O₃S", "smiles": "OS(=O)(=O)CCCCCCCCCCCCCCCCCC", "R": "octadecyl"}, "equation": "R–SO₃H → RSO₃* + H*", "notation": "* marks what is on the face, and a negative energy is downhill from the clean face and the gas. The H* is on one of the face's anions. A tilt is from the face's normal, and the thickness runs from the clean face's highest atom to each molecule's highest, both other than H, and is averaged over the cell's molecules. The change of work function is that of the vacuum level over the face, against that under the slab. It leaves out band bending.", "layers": [{"molecules_per_nm²": 3.79, "area_per_molecule_Å²": 26.4, "molecules_in_the_cell": 1, "k_points": "3×3", "energy_of_the_equation_per_molecule_eV": {"rev-vdW-DF2": -4.26, "r²SCAN+rVV10": -4.59, "optB88-vdW": -5.06, "BEEF-vdW": -3.32}, "energy_per_area_in_rev-vdW-DF2_eV_per_nm²": -16.1, "change_of_work_function_eV": {"rev-vdW-DF2": -1.59, "r²SCAN+rVV10": -1.6, "optB88-vdW": -1.6, "BEEF-vdW": -1.54}, "tilt_of_each_tail_degrees": [49], "thickness_Å": 17.2, "gauche_bonds_within_the_cell's_tails": 0, "each_molecule's_bonds_to_the_face_Å": ["O–Hf 2.32, O–Hf 2.33, O–Hf 2.43"], "packings_relaxed_with_the_potential": 240, "DFT's_other_packings_above_it_eV_per_molecule": [0.11, 0.16]}, {"molecules_per_nm²": 2.53, "area_per_molecule_Å²": 39.6, "molecules_in_the_cell": 2, "k_points": "2×3", "energy_of_the_equation_per_molecule_eV": {"rev-vdW-DF2": -4.23, "r²SCAN+rVV10": -4.55, "optB88-vdW": -4.98, "BEEF-vdW": -3.62}, "energy_per_area_in_rev-vdW-DF2_eV_per_nm²": -10.7, "change_of_work_function_eV": {"rev-vdW-DF2": -1.61, "r²SCAN+rVV10": -1.61, "optB88-vdW": -1.62, "BEEF-vdW": -1.56}, "tilt_of_each_tail_degrees": [62, 62], "thickness_Å": 13.0, "gauche_bonds_within_the_cell's_tails": 0, "each_molecule's_bonds_to_the_face_Å": ["O–Hf 2.11, O–Hf 2.32", "O–Hf 2.11, O–Hf 2.24"], "packings_relaxed_with_the_potential": 476, "DFT's_other_packings_above_it_eV_per_molecule": [0.16, 0.26, 0.31], "notes_on_the_results": {"doubts": ["One of the face's O has moved by 2.1 Å under the layer, and the values include that change of the face."]}}], "between_the_densities": {"molecules_per_nm²_with_the_lowest_energy_per_molecule": {"rev-vdW-DF2": 3.79, "r²SCAN+rVV10": 3.79, "optB88-vdW": 3.79, "BEEF-vdW": 2.53}, "one_density_is_within_0.05_eV_of_the_lowest_in_every_method": false, "energy_of_each_added_molecule_eV": {"from 2.53 to 3.79 per nm²": {"rev-vdW-DF2": -4.3, "r²SCAN+rVV10": -4.7, "optB88-vdW": -5.2, "BEEF-vdW": -2.7}}, "note": "An added molecule's energy is a small difference between two layers, which magnifies their errors several times."}, "structure_of_one_layer": {"molecules_per_nm²": 3.79, "cell_Å": [[5.089, 0.0, 0.0], [0.0, 5.184, 0.0], [0.0, 0.0, 54.0]], "atoms_Å": ["O 4.04 3.69 1.00 held", "O 1.29 1.03 1.26 held", "Hf 2.81 4.95 1.89 held", "Hf 0.11 2.40 2.10 held", "O 1.55 3.67 2.67 held", "O 3.63 1.30 3.00 held", "O 3.94 3.97 3.58", "O 0.86 1.61 4.01", "Hf 2.47 2.81 4.47", "Hf 4.75 0.22 4.83", "O 1.25 4.19 5.28", "O 3.18 1.31 5.74", "O 3.61 3.85 6.17", "O 0.42 0.96 6.69", "Hf 2.08 4.97 7.11", "Hf 4.31 2.37 7.47", "O 0.87 3.53 7.90", "O 2.75 1.32 8.37", "O 3.20 3.97 8.82", "O -0.01 1.61 9.34", "Hf 1.64 2.76 9.74", "Hf 3.98 0.16 10.16", "O 0.52 4.22 10.54", "O 2.17 0.99 10.86", "O 4.47 1.49 12.00", "S 3.77 2.69 12.56", "O 4.63 3.55 13.33", "O 3.08 3.47 11.41", "C 2.43 2.14 13.59", "C 2.89 1.19 14.69", "C 1.66 0.54 15.34", "C 2.01 -0.45 16.45", "C 0.76 -1.15 17.00", "C 1.06 -2.13 18.14", "C -0.18 -2.83 18.66", "C 0.10 -3.81 19.80", "C -1.15 -4.51 20.33", "C -0.87 -5.49 21.46", "C -2.13 -6.17 22.00", "C -1.85 -7.15 23.14", "C -3.12 -7.82 23.68", "C -2.85 -8.79 24.83", "C -4.13 -9.46 25.35", "C -3.89 -10.43 26.50", "C -5.18 -11.06 27.03", "C -4.96 -12.04 28.18", "H 1.72 1.64 12.92", "H 1.97 3.06 13.97", "H 3.49 1.73 15.45", "H 3.54 0.40 14.27", "H 1.08 0.02 14.55", "H 0.99 1.32 15.73", "H 2.72 -1.20 16.08", "H 2.53 0.08 17.27", "H 0.05 -0.39 17.36", "H 0.25 -1.68 16.18", "H 1.80 -2.88 17.79", "H 1.56 -1.59 18.97", "H -0.68 -3.37 17.83", "H -0.92 -2.07 19.01", "H 0.60 -3.27 20.63", "H 0.83 -4.57 19.46", "H -1.65 -5.04 19.50", "H -1.88 -3.74 20.67", "H -0.15 -6.26 21.12", "H -0.37 -4.95 22.29", "H -2.64 -6.70 21.17", "H -2.85 -5.40 22.34", "H -1.14 -7.92 22.80", "H -1.34 -6.61 23.97", "H -3.63 -8.36 22.85", "H -3.83 -7.04 24.02", "H -2.14 -9.57 24.49", "H -2.35 -8.26 25.66", "H -4.63 -9.99 24.52", "H -4.84 -8.67 25.67", "H -3.38 -9.90 27.33", "H -3.20 -11.23 26.18", "H -5.87 -10.26 27.35", "H -5.70 -11.58 26.19", "H -4.50 -11.53 29.04", "H -4.28 -12.86 27.87", "H -5.90 -12.49 28.52", "H 1.47 5.43 10.87"]}, "run_times": ["rev-vdW-DF2 relaxation of a molecule in VASP, with the learned potential PET-MAD-S choosing the steps, 3 runs (60 atoms): 833 to 1,070 s each on 32 vCPUs (AMD EPYC).", "single points of a molecule in VASP, in rev-vdW-DF2, optB88-vdW, BEEF-vdW (60 atoms): 626 s on 32 vCPUs (AMD EPYC).", "single points of a molecule in VASP, in r²SCAN+rVV10 (60 atoms): 760 s on 32 vCPUs (AMD EPYC).", "search over packings with the learned potential PET-MAD-S and D3, 6 runs (36 to 84 atoms): 222 to 775 s each on 16 vCPUs (AMD EPYC).", "rev-vdW-DF2 relaxation in VASP, with the learned potential PET-MAD-S choosing the steps, 9 runs (72 to 192 atoms): 525 to 2,891 s each on 32 vCPUs (AMD EPYC).", "rev-vdW-DF2 relaxation in VASP, with the learned potential PET-MAD-S choosing the steps, 2 runs (24 atoms): 344 to 424 s each on 16 vCPUs (AMD EPYC).", "single points in VASP, in rev-vdW-DF2, optB88-vdW, BEEF-vdW, 3 runs (72 to 192 atoms): 413 to 1,305 s each on 32 vCPUs (AMD EPYC).", "single points in VASP, in r²SCAN+rVV10, 4 runs (24 to 192 atoms): 340 to 4,495 s each on 32 vCPUs (AMD EPYC, Intel Xeon).", "single points in VASP, in rev-vdW-DF2, with spin, 2 runs (84 to 192 atoms): 287 to 3,000 s each on 32 vCPUs (Intel Xeon).", "single points in VASP, in rev-vdW-DF2, optB88-vdW, BEEF-vdW (24 atoms): 328 s on 16 vCPUs (AMD EPYC).", "search over packings with the learned potential PET-MAD-S and D3, 7 runs (96 to 192 atoms): 745 to 3,118 s each on 32 vCPUs (AMD EPYC, Intel Xeon)."]}